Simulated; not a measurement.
{"series": "Wet etching of Si(OH)₃–F, with no further water molecules", "what_changes": "the etchant", "about": "These values are gathered from the members' own records, and the series may have further members that aren't given here. A pair of members is compared in the methods that have both. The methods disagree on it if two put it in opposite orders, each by more than any stated margin, and it's otherwise too close to tell if one is within that margin. Signs are counted likewise. A percentage is null where the mean size is within the margin. Agreement between methods doesn't show that they're right.", "quantities": [{"quantity": "the free-energy barrier at 25 °C, in kJ/mol, as the largest rise from the separate reactants, their complex or an intermediate", "methods_and_checks": ["Each cluster is a free molecule, whose name gives the bond that breaks after a dash, or as atoms 1 and 2 of its SMILES, and one step's rate isn't a film's etch rate. The functionals' values are def2-TZVPD single points by PySCF 2.15.1, in SMD water unless another continuum is named, on B3LYP-D4's structures, which a learned potential proposed, and with B3LYP-D4's vibrations. Any CCSD(T) is Psi4 1.11's DLPNO, with MP2's correction to the basis limit and ωB97M-V's solvation. The separate reactants are the cluster alone, and the etchant with its waters, each at 1 mol/L but for water, which is pure. Every method's barrier is along the path whose top is the lowest found by ωB97M-V, though it may start from a minimum beside that path, and every method's highest free energy is on that same path, which needn't be the lowest by the other methods. These calculations missed their check against measurements. ωB97M-V's barriers are 13 kJ/mol (17%) off on average for molecules in water, and order 49 of 53 clearly different pairs rightly, but its differences are about as far off as the measured ones are large. Against films' etch rates it's 27 kJ/mol (30%) off for Si, Ge and their compounds, and 44 (54%) too low for metals' oxides. It orders only 24 of 35 clear pairs of films rightly, and wrongly makes nitride faster than silica in dilute HF, and Ge slower than Si in H₂O₂.", {"for": ["OH⁻", "H₃O⁺ (hydrolysis)"], "about": "The continuum alone hydrates a small ion too weakly, so with few waters the separate reactants lie too high, by tens of kJ/mol where there are none, and the levels above them are too low. The barrier can still be much higher, with so little water to carry a proton or hydrate the group that leaves."}, {"for": ["OH⁻", "H₃O⁺ (hydrolysis)"], "about": "Water's own path also runs in such a bath, so a barrier above water's doesn't mean that this etchant slows the step."}], "members": [{"member": "water", "note": "Associative.", "ωB97M-V": 130.0, "PBE0-D3(BJ)": 130.6, "r²SCAN-D4": 126.0, "LC-ωPBE-D3(BJ)": 130.7, "CCSD(T)": 142.2, "ωB97M-V in C-PCM": 132.6}, {"member": "OH⁻", "note": "Associative.", "ωB97M-V": 56.5, "PBE0-D3(BJ)": 59.1, "r²SCAN-D4": 56.0, "LC-ωPBE-D3(BJ)": 60.0, "CCSD(T)": 59.2, "ωB97M-V in C-PCM": 52.6}, {"member": "H₃O⁺ (hydrolysis)", "note": "Associative.", "ωB97M-V": 140.1, "PBE0-D3(BJ)": 137.1, "r²SCAN-D4": 133.5, "LC-ωPBE-D3(BJ)": 136.3, "CCSD(T)": 153.4, "ωB97M-V in C-PCM": 128.9}], "agreement": {"margin": 4.0, "all methods": {"on_each_member's_sign": {"agree": 3, "disagree": 0}, "on_each_pair's_order": {"agree": 2, "disagree": 0, "too_close_to_tell": 1}}, "PBE0-D3(BJ) against ωB97M-V": {"on_each_member's_sign": {"agree": 3, "disagree": 0}, "on_each_pair's_order": {"agree": 3, "disagree": 0}, "mean_difference": 0.0667, "mean_absolute_difference_as_percent_of_the_mean_size": 1.9, "mean_absolute_difference_in_changes_between_members_as_percent_of_their_mean_size": 6.7}, "r²SCAN-D4 against ωB97M-V": {"on_each_member's_sign": {"agree": 3, "disagree": 0}, "on_each_pair's_order": {"agree": 3, "disagree": 0}, "mean_difference": -3.7, "mean_absolute_difference_as_percent_of_the_mean_size": 3.4, "mean_absolute_difference_in_changes_between_members_as_percent_of_their_mean_size": 7.3}, "LC-ωPBE-D3(BJ) against ωB97M-V": {"on_each_member's_sign": {"agree": 3, "disagree": 0}, "on_each_pair's_order": {"agree": 3, "disagree": 0}, "mean_difference": 0.133, "mean_absolute_difference_as_percent_of_the_mean_size": 2.4, "mean_absolute_difference_in_changes_between_members_as_percent_of_their_mean_size": 8.7}, "CCSD(T) against ωB97M-V": {"on_each_member's_sign": {"agree": 3, "disagree": 0}, "on_each_pair's_order": {"agree": 3, "disagree": 0}, "mean_difference": 9.4, "mean_absolute_difference_as_percent_of_the_mean_size": 8.6, "mean_absolute_difference_in_changes_between_members_as_percent_of_their_mean_size": 12.7}, "ωB97M-V in C-PCM against ωB97M-V": {"on_each_member's_sign": {"agree": 3, "disagree": 0}, "on_each_pair's_order": {"agree": 2, "disagree": 0, "too_close_to_tell": 1}, "mean_difference": -4.17, "mean_absolute_difference_as_percent_of_the_mean_size": 5.4, "mean_absolute_difference_in_changes_between_members_as_percent_of_their_mean_size": 16.5}}}, {"quantity": "the path's highest free energy above the separate reactants at 25 °C, in kJ/mol", "methods_and_checks": ["Each cluster is a free molecule, whose name gives the bond that breaks after a dash, or as atoms 1 and 2 of its SMILES, and one step's rate isn't a film's etch rate. The functionals' values are def2-TZVPD single points by PySCF 2.15.1, in SMD water unless another continuum is named, on B3LYP-D4's structures, which a learned potential proposed, and with B3LYP-D4's vibrations. Any CCSD(T) is Psi4 1.11's DLPNO, with MP2's correction to the basis limit and ωB97M-V's solvation. The separate reactants are the cluster alone, and the etchant with its waters, each at 1 mol/L but for water, which is pure. Every method's barrier is along the path whose top is the lowest found by ωB97M-V, though it may start from a minimum beside that path, and every method's highest free energy is on that same path, which needn't be the lowest by the other methods. These calculations missed their check against measurements. ωB97M-V's barriers are 13 kJ/mol (17%) off on average for molecules in water, and order 49 of 53 clearly different pairs rightly, but its differences are about as far off as the measured ones are large. Against films' etch rates it's 27 kJ/mol (30%) off for Si, Ge and their compounds, and 44 (54%) too low for metals' oxides. It orders only 24 of 35 clear pairs of films rightly, and wrongly makes nitride faster than silica in dilute HF, and Ge slower than Si in H₂O₂.", {"for": ["OH⁻", "H₃O⁺ (hydrolysis)"], "about": "The continuum alone hydrates a small ion too weakly, so with few waters the separate reactants lie too high, by tens of kJ/mol where there are none, and the levels above them are too low. The barrier can still be much higher, with so little water to carry a proton or hydrate the group that leaves."}, {"for": ["OH⁻", "H₃O⁺ (hydrolysis)"], "about": "Water's own path also runs in such a bath, so a barrier above water's doesn't mean that this etchant slows the step."}], "members": [{"member": "water", "ωB97M-V": 130.0, "PBE0-D3(BJ)": 130.6, "r²SCAN-D4": 126.0, "LC-ωPBE-D3(BJ)": 130.7, "CCSD(T)": 142.2, "ωB97M-V in C-PCM": 132.6}, {"member": "OH⁻", "ωB97M-V": -10.3, "PBE0-D3(BJ)": -11.4, "r²SCAN-D4": -16.6, "LC-ωPBE-D3(BJ)": -5.6, "CCSD(T)": -8.2, "ωB97M-V in C-PCM": -35.5}, {"member": "H₃O⁺ (hydrolysis)", "ωB97M-V": 140.1, "PBE0-D3(BJ)": 136.2, "r²SCAN-D4": 133.5, "LC-ωPBE-D3(BJ)": 136.3, "CCSD(T)": 153.4, "ωB97M-V in C-PCM": 125.0}], "agreement": {"margin": 4.0, "all methods": {"on_each_member's_sign": {"agree": 3, "disagree": 0}, "on_each_pair's_order": {"agree": 2, "disagree": 1}}, "PBE0-D3(BJ) against ωB97M-V": {"on_each_member's_sign": {"agree": 3, "disagree": 0}, "on_each_pair's_order": {"agree": 3, "disagree": 0}, "mean_difference": -1.47, "mean_absolute_difference_as_percent_of_the_mean_size": 2.0, "mean_absolute_difference_in_changes_between_members_as_percent_of_their_mean_size": 3.0}, "r²SCAN-D4 against ωB97M-V": {"on_each_member's_sign": {"agree": 3, "disagree": 0}, "on_each_pair's_order": {"agree": 3, "disagree": 0}, "mean_difference": -5.63, "mean_absolute_difference_as_percent_of_the_mean_size": 6.0, "mean_absolute_difference_in_changes_between_members_as_percent_of_their_mean_size": 1.7}, "LC-ωPBE-D3(BJ) against ωB97M-V": {"on_each_member's_sign": {"agree": 3, "disagree": 0}, "on_each_pair's_order": {"agree": 3, "disagree": 0}, "mean_difference": 0.533, "mean_absolute_difference_as_percent_of_the_mean_size": 3.3, "mean_absolute_difference_in_changes_between_members_as_percent_of_their_mean_size": 5.7}, "CCSD(T) against ωB97M-V": {"on_each_member's_sign": {"agree": 3, "disagree": 0}, "on_each_pair's_order": {"agree": 3, "disagree": 0}, "mean_difference": 9.2, "mean_absolute_difference_as_percent_of_the_mean_size": 9.8, "mean_absolute_difference_in_changes_between_members_as_percent_of_their_mean_size": 7.4}, "ωB97M-V in C-PCM against ωB97M-V": {"on_each_member's_sign": {"agree": 3, "disagree": 0}, "on_each_pair's_order": {"agree": 2, "disagree": 1}, "mean_difference": -12.6, "mean_absolute_difference_as_percent_of_the_mean_size": 15.3, "mean_absolute_difference_in_changes_between_members_as_percent_of_their_mean_size": 18.5}}}]}